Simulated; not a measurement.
{"property": "binding of a point defect to a dislocation", "host": "Ag", "host_structure": "fcc", "dislocation": "1/2⟨110⟩ edge dislocation", "burgers_vector": "1/2⟨110⟩, 2.87 Å long", "line": "⟨112⟩", "glide_plane": "{111}", "defect": "Nb in place of Ag", "series": ["Substitutes for Ag, and its vacancy, at the 1/2⟨110⟩ edge dislocation in Ag, by defect", "Nb in place of Ag at the dislocations of Ag, by dislocation", "Substitutional Nb at the 1/2⟨110⟩ edge dislocation in fcc elements, by host"], "definition": "The defect's energy in the perfect crystal less that at its best place found at the core, each over the same cell without it, so that a positive value means attraction. The defect is defined by the atoms added and removed, and may take any shape.", "cell": "A periodic cell of 744 atoms, 9.9 Å long along the line, has two straight dislocations of opposite sign. Each lies 25 Å from the nearest other, and the cell was strained to cancel its mean normal stresses across the line, which leaves shear stresses of up to 0.5 GPa. Like dislocations repeat every 45 Å on a glide plane, which makes a split or spread core narrower than a lone one. One dislocation takes the defect.", "method": "Plane-wave PAW DFT in our DFT code, at 0 K, with no vibrations or spin–orbit coupling. Every run has a cutoff of 330 eV (the middle of its fade, and below the program's default for many elements), with our DFT code's larger frozen core for Ag, and Gaussian smearing of 0.25 eV. PBEsol relaxed the structures, at its own lattice. The values in r²SCAN and RPBE are single points on those, scaled to each one's own volume. Each supercell's energy follows our DFT code's search for lower electronic states, magnetic ones included. The reference is a perfect supercell of 288 atoms with the same length along the line. Forces are under 0.02 eV/Å, with the atoms over 11 Å across the line from the defect held, on a 1×1×2 k-mesh that is shifted by a quarter step. Half-shifted meshes of 2×2×6 and 3×3×6 in the two cells, run from the same moments with no new search, change PBEsol's binding by -0.07 eV, which is added to each method's value. They also decide between places within 0.08 eV.", "search": "At the core the learned potential PET-MAD made 39 relaxations, from unlike sites and from random leaps. DFT relaxed 6 structures: the lowest of those and some sites picked for their strain or bonding. The perfect crystal was searched likewise, with 1 in DFT.", "known_errors": "This kind of calculation narrowly missed its check against measurements. r²SCAN gave 9 of 13 bindings within a factor of 1.5 (median error 18%), while H in Al, N in Fe, O in Ta and Ag in Al were 36 to 70% too weak. Differences between like cases had 13 of 16 signs right, but a median error of 53%, where 50% was allowed. That covers only the hosts Al, Fe, Ni, Cu, Ag, Ta and W. In a test with embedded-atom potentials, this cell bound a vacancy 16% more strongly in Al and 26% more strongly in Cu than a cell over twice as wide. In 5 DFT repeats, a line at least half as long again changed the binding by 0.015 eV (3%) on average. In 11 random cases, a search twice as wide and from another seed changed none by over 0.03 eV (3%). On nine bindings in Al, Cu, Mo and W, eight of them in smaller cells, r²SCAN in VASP differed by 0.012 eV (2%) on average, and by at most 0.035 eV (9%). On 27 in Al, Nb and Ta it differed by 0.029 eV (4%) on average, and most for Fe, whose moments differed too: by 0.12 eV (14%) in Ta, and by 0.23 eV in Nb, where our DFT code found no binding. In 58 tests of r²SCAN, PBEsol and RPBE on small cells, these settings gave forces within 0.5% of those at 600 eV with the default cores.", "doubts": ["Some of these results are doubtful; see the notes after them."], "binding_energy_eV": {"PBEsol": -0.02, "r²SCAN": -0.03, "RPBE": -0.03}, "agreement": "At least one is within 0.03 eV of zero, so the sign is unsure. They span 0.01 eV, or 37% of their mean size.", "by_place": {"about": "PBEsol's binding at each unlike place that it relaxed, on the relaxations' mesh, plus the finer meshes' change of the best place's binding. So the other rows can be 0.1 eV off.", "columns": ["x from the core's middle (Å)", "y", "the clean site's volume (% over the crystal's)", "nearest atoms", "binding (eV)"], "rows": [[0.0, -5.6, -1.2, "12 Ag at 2.80–2.91 Å", -0.02], [18.1, -0.4, 0.0, "12 Ag at 2.85–2.88 Å", 0.0, "between the dislocations"], [-3.0, 3.8, 3.3, "12 Ag at 2.83–3.00 Å", -0.03], [-5.5, -3.2, -2.1, "12 Ag at 2.79–2.89 Å", -0.05], [-6.1, 1.5, 5.7, "13 Ag at 2.79–3.36 Å", -0.05], [-5.4, -0.8, -2.0, "11 Ag at 2.74–2.90 Å", -0.14]]}, "structures_in_PBEsol": {"about": "Of the main states. Atoms are given in Å from the guest, with z along the line, and at the core y normal to {111}. The crystal's nearest neighbours are 2.87 Å apart. A Löwdin charge depends on its basis, and suits only a comparison of the two places.", "clean_core": {"atoms_unlike_the_crystal's_by_common_neighbour_analysis_in_4.96_ang_of_line": {"hcp": 12, "other": 9}}, "at_the_core": {"ang_from_the_core's_middle": 5.6, "side": "the extra half-plane's (compressed)", "clean_site's_Voronoi_volume_percent_over_the_crystal's": -1.2, "nearest_atoms": "12 Ag at 2.80–2.91 Å", "ang_off_its_site": 0.0, "host_atoms_that_moved_over_0.3_bonds": 0, "Lowdin_charge_e": -0.27, "moment_added_to_the_cell_muB": 0.0, "atoms": ["Nb 0.00 0.00 0.00", "Ag -2.80 0.01 0.02", "Ag 2.80 -0.01 0.02", "Ag -1.39 0.00 -2.48", "Ag 1.39 -0.01 -2.48", "Ag 1.39 0.00 2.49", "Ag -1.39 0.01 2.49", "Ag 1.39 2.37 0.79", "Ag -1.38 2.38 0.79", "Ag 1.40 -2.37 -0.81", "Ag -1.41 -2.37 -0.81", "Ag -0.01 -2.37 1.66", "Ag 0.00 2.37 -1.70", "Ag 2.78 2.37 -1.68", "Ag -2.77 2.38 -1.68", "Ag 2.80 -2.38 1.68", "Ag -2.81 -2.36 1.69", "Ag 0.00 2.39 3.26", "Ag -0.01 -2.38 -3.30"]}, "in_the_perfect_crystal": {"nearest_atoms": "12 Ag at 2.86–2.87 Å", "ang_off_its_site": 0.0, "host_atoms_that_moved_over_0.3_bonds": 0, "Lowdin_charge_e": -0.25, "moment_added_to_the_cell_muB": 0.0, "atoms": ["Nb 0.00 0.00 0.00", "Ag -1.42 0.00 2.48", "Ag 2.86 0.00 0.00", "Ag 0.00 -2.34 1.65", "Ag 0.00 2.34 -1.65", "Ag 1.43 0.00 -2.48", "Ag 1.43 -2.34 -0.83", "Ag -2.86 0.00 0.00", "Ag 1.43 0.00 2.48", "Ag -1.43 2.34 0.84", "Ag -1.43 -2.34 -0.83", "Ag -1.43 0.00 -2.48", "Ag 1.43 2.34 0.83", "Ag -2.87 2.34 -1.65", "Ag -2.87 -2.34 1.65", "Ag 2.87 -2.34 1.65", "Ag 2.87 2.34 -1.65", "Ag 0.00 -2.34 -3.32", "Ag 0.00 2.34 3.32"]}}, "notes_on_the_results": {"doubts": ["The defect is hardly bound or is repelled, so the value is only that of the best place tried, 6 Å from the core's middle, and would tend to zero farther out."]}, "run_times": ["PBEsol relaxation of the host alone in the dipole's cell, with a search for lower electronic states, in our DFT code (744 atoms): 207 s on one H200.", "a search of a defect's sites and shapes, with the learned potential PET-MAD, 2 runs (288 to 744 atoms): 117 to 149 s each on 16 vCPUs (AMD EPYC).", "PBEsol relaxation of the defect in the dipole's cell, with a search for lower electronic states, in our DFT code, 6 runs (744 atoms): 283 to 295 s each on one H100.", "PBEsol single point of the host alone in the dipole's cell, on a finer mesh, in our DFT code (744 atoms): 96 s on one H200.", "PBEsol single point of the defect in the dipole's cell, on a finer mesh, in our DFT code, 3 runs (744 atoms): 268 to 304 s each on one H100.", "r²SCAN single point of the defect in the dipole's cell, with a search for lower electronic states, in our DFT code (744 atoms): 642 s on one H100.", "r²SCAN single point of the host alone in the dipole's cell, with a search for lower electronic states, in our DFT code (744 atoms): 300 s on one H100.", "RPBE single point of the defect in the dipole's cell, with a search for lower electronic states, in our DFT code (744 atoms): 406 s on one H100.", "RPBE single point of the host alone in the dipole's cell, with a search for lower electronic states, in our DFT code (744 atoms): 197 s on one H200.", "PBEsol relaxation of the host alone in the perfect supercell, with a search for lower electronic states, in our DFT code (288 atoms): 394 s on 32 vCPUs (AMD EPYC).", "PBEsol relaxation of the defect in the perfect supercell, with a search for lower electronic states, in our DFT code (288 atoms): 40 s on one H100.", "PBEsol single point of the host alone in the perfect supercell, on a finer mesh, in our DFT code (288 atoms): 27 s on one H200.", "PBEsol single point of the defect in the perfect supercell, on a finer mesh, in our DFT code (288 atoms): 34 s on one H100.", "r²SCAN single point of the defect in the perfect supercell, with a search for lower electronic states, in our DFT code (288 atoms): 78 s on one H100.", "r²SCAN single point of the host alone in the perfect supercell, with a search for lower electronic states, in our DFT code (288 atoms): 821 s on 32 vCPUs (AMD EPYC).", "RPBE single point of the defect in the perfect supercell, with a search for lower electronic states, in our DFT code (288 atoms): 52 s on one H100.", "RPBE single point of the host alone in the perfect supercell, with a search for lower electronic states, in our DFT code (288 atoms): 510 s on 32 vCPUs (AMD EPYC)."]}